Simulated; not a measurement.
{"formula": "GdCrPoO6", "space_group": "P-31c", "property": "band gap", "method": {"name": "HSE06, without phonons or spin–orbit coupling, but for the values that name the coupling", "program": "dft", "known_error": "In our tests on 44 magnetic insulators of 3d metals, HSE06 missed the measured gap, mostly an edge of absorption, by 0.7 eV on average, and was usually too wide."}, "notes": ["Whether the gap is direct is judged in the zone of the magnetic cell, which is twice as large as the crystal's primitive cell and folds its bands.", "That is with the moments along c, and is only an estimate, since a magnet's band edges may be other states in the two methods.", "The remaining notes are on the crystal's structure and ground state.", "Nearly all the compounds of Po from which the hull is built are copies of like elements' compounds, so a missing competing phase is likelier than usual.", "r²SCAN can choose the wrong magnetic order, or give one to a crystal that really has none."], "caution": "The crystal's structure or ground state is in some doubt; see the notes after the results.", "values": {"band_gap_eV": 1.94, "gap_type": "indirect", "least_direct_gap_eV": 2.07, "band_gap_with_spin_orbit_eV": 1.96}, "structure": {"cell": {"a": 5.271, "c": 9.866}, "sites": [["Gd", "2b", 0, 0, 0], ["Cr", "2c", "1/3", "2/3", 0.25], ["Po", "2d", "2/3", "1/3", 0.25], ["O", "12i", -0.0188, 0.3496, 0.639]], "relaxed_in": "r²SCAN", "starting_structure": "a guess, made by putting other elements into another crystal's structure, with its cell estimated from like compounds, by learned potentials and a fit to DFT's volumes"}, "ground_state": {"method": "r²SCAN", "program": "dft", "energy_above_hull_meV_per_atom": 140, "band_gap_eV": 0.75, "band_gap_with_spin_orbit_eV": 0.77, "magnetic_order": "antiferromagnetic"}, "notes_on_the_results": {"notes": ["The gap with spin–orbit coupling is HSE06's, plus the 0.02 eV that the coupling adds to the gap in r²SCAN on this structure.", "The coupling changes the ground state's gap by at most a third, and on average narrows its direct gaps by under a third of the least one, so the bands are taken not to be inverted by it.", "The remaining notes are on the crystal's structure and ground state.", "A non-collinear magnetic order, of which none was calculated, is likely to be lower.", "The ground state's band edges weren't searched for again with spin–orbit coupling, so its gap with that may be too wide."]}, "run_times": {"this_property": ["HSE06 single point with band energies (36 atoms, 16 k-points, bands at 7 k-points, spin-polarised): 3.7 min on 32 vCPUs (Intel Xeon)."]}}